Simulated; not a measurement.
{"series": "Paramagnetic Os on a cation's site, where that cation's formal charge and the defect's charge add to +1, with S = 1/2", "what_changes": "the host or the site, and with them perhaps the atom that holds the spin", "about": "These values are gathered from the members' own records, and the series may have further members that aren't given here. A pair of members is compared in the methods that have both. The methods disagree on it if two put it in opposite orders, each by more than any stated margin, and it's otherwise too close to tell if one is within that margin. Signs are counted likewise. A percentage is null where the mean size is within the margin. Agreement between methods doesn't show that they're right.", "quantities": [{"quantity": "the isotropic hyperfine coupling of ¹⁸⁹Os, in MHz", "methods_and_checks": ["These are calculated by DFT in VASP, in HSE06, a dielectric-dependent PBE0, r²SCAN and PBEsol, all at HSE06's static structure, with no spin–orbit coupling. Even in the hybrids, a small isotropic part can be off by tens of per cent or more for that reason, as each record's tests on radicals show. Each cell has one k-point. For the same spin density a coupling goes as 1/S. Against measured couplings, HSE06's median error in size was 7% for nuclei other than transition-metal guests' own, which passed our check, and 39% for those, which missed it: d³ and d⁵ ions were too small, and the d⁷ and d⁸ ions of Co, Ni and Cu too large."], "members": [{"member": "Os_Al(-2) in α-Al₂O₃", "note": "the PAW file's error in its metal's a is large; never the lowest charge", "HSE06": 810.0, "DD-PBE0": 733.0, "PBEsol": 975.0}, {"member": "Os_Hf(-3) in monoclinic HfO₂", "note": "the PAW file's error in its metal's a is large; never the lowest charge", "HSE06": -287.0, "DD-PBE0": -318.0, "PBEsol": -174.0}, {"member": "Os_Mg(-1) in rock-salt MgO", "note": "the PAW file's error in its metal's a is large", "HSE06": 877.0, "DD-PBE0": 749.0, "PBEsol": 1167.0}, {"member": "Os_Zr(-3) in monoclinic ZrO₂", "note": "a small coupling of Zr is rough; the PAW file's error in its metal's a is large; never the lowest charge", "HSE06": -288.0, "DD-PBE0": -311.0, "PBEsol": -169.0}], "agreement": {"margin": 1.0, "all methods": {"on_each_member's_sign": {"agree": 4, "disagree": 0}, "on_each_pair's_order": {"agree": 5, "disagree": 0, "too_close_to_tell": 1}}, "DD-PBE0 against HSE06": {"on_each_member's_sign": {"agree": 4, "disagree": 0}, "on_each_pair's_order": {"agree": 5, "disagree": 0, "too_close_to_tell": 1}, "mean_difference": -64.8, "mean_absolute_difference_as_percent_of_the_mean_size": 11.5, "mean_absolute_difference_in_changes_between_members_as_percent_of_their_mean_size": 7.9}, "PBEsol against HSE06": {"on_each_member's_sign": {"agree": 4, "disagree": 0}, "on_each_pair's_order": {"agree": 5, "disagree": 0, "too_close_to_tell": 1}, "mean_difference": 172.0, "mean_absolute_difference_as_percent_of_the_mean_size": 30.4, "mean_absolute_difference_in_changes_between_members_as_percent_of_their_mean_size": 12.6}}}, {"quantity": "the net spin in the space that is nearer to the guest than to any other atom, in electrons", "methods_and_checks": ["These are calculated by DFT in VASP, in HSE06, a dielectric-dependent PBE0, r²SCAN and PBEsol, all at HSE06's static structure, with no spin–orbit coupling. Even in the hybrids, a small isotropic part can be off by tens of per cent or more for that reason, as each record's tests on radicals show. Each cell has one k-point. For the same spin density a coupling goes as 1/S. Against measured couplings, HSE06's median error in size was 7% for nuclei other than transition-metal guests' own, which passed our check, and 39% for those, which missed it: d³ and d⁵ ions were too small, and the d⁷ and d⁸ ions of Co, Ni and Cu too large."], "members": [{"member": "Os_Al(-2) in α-Al₂O₃", "note": "the PAW file's error in its metal's a is large; never the lowest charge", "HSE06": 0.699, "DD-PBE0": 0.714, "r²SCAN": 0.666, "PBEsol": 0.562}, {"member": "Os_Hf(-3) in monoclinic HfO₂", "note": "the PAW file's error in its metal's a is large; never the lowest charge", "HSE06": 0.894, "DD-PBE0": 0.887, "r²SCAN": 0.868, "PBEsol": 0.82}, {"member": "Os_Mg(-1) in rock-salt MgO", "note": "the PAW file's error in its metal's a is large", "HSE06": 0.716, "DD-PBE0": 0.74, "r²SCAN": 0.675, "PBEsol": 0.528}, {"member": "Os_Zr(-3) in monoclinic ZrO₂", "note": "a small coupling of Zr is rough; the PAW file's error in its metal's a is large; never the lowest charge", "HSE06": 0.91, "DD-PBE0": 0.898, "r²SCAN": 0.878, "PBEsol": 0.82}], "agreement": {"margin": 0.02, "all methods": {"on_each_member's_sign": {"agree": 4, "disagree": 0}, "on_each_pair's_order": {"agree": 4, "disagree": 1, "too_close_to_tell": 1}}, "DD-PBE0 against HSE06": {"on_each_member's_sign": {"agree": 4, "disagree": 0}, "on_each_pair's_order": {"agree": 4, "disagree": 0, "too_close_to_tell": 2}, "mean_difference": 0.005, "mean_absolute_difference_as_percent_of_the_mean_size": 1.8, "mean_absolute_difference_in_changes_between_members_as_percent_of_their_mean_size": 16.0}, "r²SCAN against HSE06": {"on_each_member's_sign": {"agree": 4, "disagree": 0}, "on_each_pair's_order": {"agree": 4, "disagree": 0, "too_close_to_tell": 2}, "mean_difference": -0.033, "mean_absolute_difference_as_percent_of_the_mean_size": 4.1, "mean_absolute_difference_in_changes_between_members_as_percent_of_their_mean_size": 5.7}, "PBEsol against HSE06": {"on_each_member's_sign": {"agree": 4, "disagree": 0}, "on_each_pair's_order": {"agree": 4, "disagree": 0, "too_close_to_tell": 2}, "mean_difference": -0.122, "mean_absolute_difference_as_percent_of_the_mean_size": 15.2, "mean_absolute_difference_in_changes_between_members_as_percent_of_their_mean_size": 48.0}}}]}